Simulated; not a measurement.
{"formula": "Ti4Zn3", "space_group": "P6/mmm", "property": "magnetic ground state among collinear orders", "method": {"name": "r²SCAN", "program": "dft", "known_error": "On metals with no moment on V to Ni or in an f shell in our tests, it told rightly whether a magnet has a net moment or is an antiferromagnet in 4 of 7, gave moments to 7 of 18 that have no magnetic order, and made weak magnets' moments several times too large. Its competing phases and elements may have used any of our builds. Put on one zero, their energies agreed within 0.13 meV per atom in nine of ten, but about one magnetic run in fifty ended in another state."}, "notes": ["The moments are spins alone, and a site's is that within a sphere whose radius is about 0.4 of its atom's shortest bond.", "A label such as Ti1 counts that element's sites, in the structure's order.", "r²SCAN can give a metal moments that are too large, or that the real one lacks, and can choose the wrong order."], "caution": "Some of these results are doubtful; see the notes after them.", "values": {"magnetic_order": "ferromagnetic", "kind_of_order_is_decided_in_this_method": true, "net_moment_μB_per_formula_unit": 0.98, "magnetisation_T": 0.11, "site_moments_μB": {"Ti1": 0.54, "Ti2": -0.19}, "spin_polarisation_at_fermi_level_percent": -10, "list_of_orders": [{"order": "parallel spins (0.6 μB on only half of the Ti)", "energy_meV_per_magnetic_atom": 0}, {"order": "spins opposed in all of the Ti2–Ti2 pairs at 2.60 Å, none of the Ti1–Ti1 pairs at 2.92 Å and all of the Ti1–Ti2 pairs at 3.13 Å (0.5 μB on Ti)", "energy_meV_per_magnetic_atom": 9.5}, {"order": "spins opposed in all of the Ti2–Ti2 pairs at 2.60 Å, 1/3 of the Ti1–Ti1 pairs at 2.92 Å and 2/3 of the Ti1–Ti2 pairs at 3.13 Å", "energy_meV_per_magnetic_atom": 16.6}]}, "structure": {"cell": {"a": 5.046, "c": 4.892}, "sites": [["Ti", "2c", "1/3", "2/3", 0], ["Ti", "2e", 0, 0, 0.2339], ["Zn", "3g", 0.5, 0, 0.5]], "relaxed_in": "r²SCAN", "starting_structure": "a guess, made by putting other elements into another crystal's structure, and relaxing or resizing it with learned potentials"}, "ground_state": {"method": "r²SCAN", "program": "dft", "energy_above_hull_meV_per_atom": 27}, "notes_on_the_results": {"notes": ["By their coarse meshes of k-points, the list's energies can be several meV off.", "The polarisation is averaged over about 0.1 eV, and is negative since it favours the minority spin.", "This is the lowest state found from ten collinear starts. The list's distances and energies, per magnetic atom, are from rougher runs with fewer k-points, on the structure relaxed from parallel spins. With the two compared states relaxed and with the full k-points, the best other state lies 4.1 meV per magnetic atom higher. The list leaves out further states, from +23 up. The atoms that count as magnetic here are half of the Ti."]}}